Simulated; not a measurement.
{"material": "amorphous As₂₂Ge₁₆Si₉Se₃₂.₉S₂₀.₁", "family": "chalcogenide glasses", "design": {"Ge": 16, "As": 22, "Sb": 0, "Si": 9, "Ga": 0, "chalcogens": {"Se": 62, "S": 38}}, "nominal_atomic_percent": {"As": 22, "Ge": 16, "Si": 9, "Se": 32.86, "S": 20.14}, "method": "One small cell of this glass, which a learned potential quenched from the melt. r²SCAN-D3 in the DFT code relaxed the atoms without spin, in a cell whose volume the potential had set, and HSE06 was run on the result. A gap lies between a cell's highest filled and lowest empty levels at Γ. The gap without tail states leaves about four orbitals per hundred atoms out of each band. The formation energy is from the elements' crystals, with no correction. The quench is many orders of magnitude faster than any real melt's, and the glass has no hydrogen or pores, so a deposited film may be denser or lighter. This composition may crystallise or unmix when it is really melted. In tests r²SCAN-D3 lowered the potential's resting cells by 20 to 75 meV/atom, so the potential's structures are approximate.", "check_against_measurements": "None of these values has been checked against measurements.", "atoms_in_the_cell": {"As": 18, "Ge": 13, "S": 17, "Se": 27, "Si": 7}, "shows_crystalline_order": false, "formation_energy_ev_per_atom": -0.197, "r2scan_gap_ev": 0.208, "r2scan_gap_without_tail_states_ev": 1.846, "hse06_gap_ev": 0.375, "hse06_gap_without_tail_states_ev": 2.33, "relaxation": {"converged": true, "steps": 11, "energy_change_ev": -1.74, "largest_force_left_ev_per_angstrom": 0.042}, "structure_from_the_learned_potential": {"cubic_cell_side_angstrom": 13.387, "positions_angstrom": {"As": [[3.373, 7.423, 7.487], [4.459, 0.657, 1.255], [2.305, 5.463, 8.736], [6.561, 12.865, 0.594], [10.304, 13.078, 8.786], [1.817, 5.262, 4.062], [9.174, 7.161, 1.861], [8.069, 7.228, 11.369], [9.41, 8.552, 9.727], [10.971, 9.221, 11.552], [11.928, 6.937, 12.003], [3.899, 12.65, 6.758], [6.149, 10.519, 1.373], [8.881, 2.121, 6.556], [13.062, 7.726, 8.695], [12.918, 9.74, 10.144], [0.323, 10.595, 13.334], [2.946, 0.268, 12.588]], "Ge": [[8.39, 3.752, 1.597], [1.05, 3.525, 0.788], [5.942, 2.198, 2.645], [3.007, 8.398, 1.874], [5.883, 0.526, 5.996], [2.518, 11.216, 12.542], [11.353, 1.904, 8.957], [9.747, 6.253, 12.947], [0.86, 2.196, 10.109], [2.451, 2.045, 4.553], [2.905, 5.77, 12.394], [1.381, 13.0, 2.483], [12.044, 11.318, 8.465]], "S": [[1.928, 6.696, 10.617], [9.81, 3.345, 8.214], [0.462, 13.217, 10.543], [7.94, 10.325, 9.672], [3.592, 12.73, 2.84], [3.448, 0.341, 8.727], [5.381, 11.042, 7.46], [2.783, 3.571, 12.606], [2.637, 3.573, 2.655], [1.828, 6.696, 0.7], [5.085, 6.244, 12.266], [1.786, 3.883, 5.807], [3.952, 9.831, 4.619], [6.982, 8.823, 5.07], [4.974, 7.215, 2.491], [10.808, 10.211, 6.911], [0.023, 8.426, 5.231]], "Se": [[6.248, 12.623, 11.634], [0.314, 0.811, 4.167], [10.285, 0.16, 6.382], [12.0, 2.554, 11.119], [0.909, 0.802, 0.44], [9.439, 5.158, 3.167], [4.286, 9.75, 13.353], [7.114, 1.143, 7.912], [0.545, 10.764, 2.277], [0.709, 11.779, 7.315], [12.845, 5.101, 3.516], [11.306, 8.229, 2.313], [7.595, 5.357, 9.937], [5.34, 2.616, 4.939], [7.975, 9.761, 13.325], [4.262, 4.183, 9.253], [2.873, 10.582, 10.249], [10.051, 12.476, 11.66], [13.355, 2.199, 7.787], [5.148, 7.928, 9.039], [11.583, 6.121, 9.741], [8.268, 1.615, 2.62], [9.594, 3.88, 12.954], [6.074, 4.22, 1.425], [10.49, 6.842, 5.873], [4.656, 6.236, 5.837], [6.906, 12.355, 4.499]], "Si": [[5.085, 8.013, 4.43], [5.399, 5.938, 10.148], [8.147, 11.306, 11.56], [12.043, 7.138, 4.21], [1.852, 12.369, 9.23], [5.814, 10.563, 5.418], [11.872, 8.415, 6.757]]}}, "structure_relaxed_by_dft": {"cubic_cell_side_angstrom": 13.387, "positions_angstrom": {"As": [[3.424, 7.597, 7.684], [4.6, 0.651, 1.262], [2.316, 5.598, 8.775], [6.668, 12.768, 0.704], [10.238, 12.978, 8.752], [1.463, 5.409, 3.927], [9.003, 7.285, 1.809], [8.032, 7.097, 11.549], [9.354, 8.393, 9.908], [10.989, 9.136, 11.648], [12.03, 6.915, 12.023], [3.895, 12.702, 6.575], [6.121, 10.458, 1.324], [8.988, 2.145, 6.537], [13.146, 7.77, 8.736], [12.829, 9.758, 10.185], [0.11, 10.754, 13.192], [2.724, 0.223, 12.22]], "Ge": [[8.417, 3.78, 1.612], [1.06, 3.588, 0.825], [6.08, 2.124, 2.596], [3.001, 8.305, 2.018], [5.87, 0.621, 5.913], [2.474, 11.135, 12.494], [11.435, 1.73, 9.034], [9.845, 6.23, 13.013], [0.989, 2.448, 9.876], [2.097, 2.32, 4.816], [2.979, 5.757, 12.402], [1.414, 13.054, 2.451], [11.964, 11.228, 8.43]], "S": [[1.946, 6.752, 10.699], [9.892, 3.19, 8.312], [0.932, 13.288, 10.698], [8.062, 10.276, 9.821], [3.618, 12.756, 2.827], [3.457, 0.349, 8.512], [5.374, 11.145, 7.42], [2.75, 3.568, 12.635], [2.525, 3.685, 2.778], [1.883, 6.722, 0.68], [5.129, 6.259, 12.271], [1.032, 4.173, 5.747], [3.959, 9.868, 4.574], [6.962, 8.774, 5.19], [5.058, 7.222, 2.526], [10.882, 10.123, 6.791], [0.003, 8.192, 5.1]], "Se": [[6.513, 12.754, 11.703], [0.183, 0.763, 4.043], [10.274, 0.139, 6.341], [12.195, 2.618, 11.072], [0.987, 0.879, 0.407], [8.932, 5.39, 3.27], [4.184, 9.605, 0.022], [7.096, 1.27, 7.806], [0.334, 10.928, 2.135], [0.768, 11.552, 7.416], [12.569, 5.201, 3.021], [10.922, 8.52, 2.62], [7.676, 5.162, 10.157], [5.418, 2.676, 4.791], [8.061, 9.864, 0.062], [4.238, 4.253, 9.257], [3.101, 10.545, 10.247], [10.344, 12.363, 11.807], [13.38, 1.843, 7.74], [5.381, 7.851, 9.006], [11.693, 6.124, 9.761], [8.437, 1.656, 2.665], [9.893, 3.866, 13.183], [6.105, 3.914, 1.071], [10.533, 6.635, 5.961], [4.217, 6.336, 5.772], [6.859, 12.348, 4.444]], "Si": [[5.056, 8.015, 4.478], [5.526, 5.882, 10.169], [8.356, 11.358, 11.638], [11.85, 7.053, 4.115], [2.043, 12.252, 9.174], [5.817, 10.54, 5.43], [11.921, 8.271, 6.717]]}}, "run_times": ["a learned potential's quench at 0.5 K/ps in LAMMPS, 4 melts to a run, 4 runs (399 to 401 atoms): 6,306 to 7,694 s each on 4 vCPUs (AMD EPYC).", "a learned potential's quench of 6 small cells in LAMMPS (80 atoms): 224 s on 4 vCPUs (AMD EPYC).", "r²SCAN-D3 relaxation, 6 runs (80 to 83 atoms): 148 to 320 s each on 16 vCPUs (AMD EPYC).", "r²SCAN-D3 single point, 6 runs (80 to 83 atoms): 9 to 17 s each on 16 vCPUs (AMD EPYC).", "HSE06 single point, 6 runs (80 to 83 atoms): 26 to 49 s each on 16 vCPUs (AMD EPYC)."]}